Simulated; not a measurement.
{"formula": "Ba4RhSbO8", "space_group": "Cmmm", "property": "Seebeck coefficient against doping and temperature", "of": {"carriers": "electrons"}, "method": {"name": "Boltzmann equation at a constant relaxation time, on r²SCAN's bands with spin–orbit coupling", "program": "The DFT code and BoltzTraP2 26.3.1", "known_error": "In our tests on 18 doped crystals with gaps under 1 eV in r²SCAN, it missed 76 measured coefficients by 24 μV/K in the median, and nine in ten by under 100."}, "notes": ["BoltzTraP2 interpolated the bands from 175 k-points that symmetry leaves distinct, and misses further points near the edges by about 1 meV.", "The undoped values hang on the gap, and the coefficient above all on the assumption that electrons and holes have the same relaxation time. At 300 K they hold only for a perfect crystal, since a real one's defects can outnumber so few carriers.", "Each mass is that of one parabolic band with as many electrons and the same conductivity or Seebeck coefficient. Those are of the electrons alone, and count the undoped crystal's own among them.", "While one sign of carrier conducts, the coefficient depends on how the relaxation time changes with energy, and not on its length. The second set of values has scattering in proportion to the density of states, which in doped crystals missed measurements by more, nearly always falling short, and sometimes had the wrong sign.", "The highest power factor is sought among the dopings of 10¹⁷ to 10²¹ per cm³ that give the coefficient the carriers' own sign, and leave the Fermi level within 0.5 eV of the gap.", "Doping only moves the Fermi level in the static crystal's bands, which is crude at 10²¹ per cm³. Phonon drag and polarons are left out, and whether the crystal can be so doped or so heated isn't calculated."], "caution": "Some of these results are doubtful; see the notes after them.", "values": {"net_doping_per_cm3": [1e+18, 1e+19, 1e+20, 1e+21], "seebeck_coefficient_microvolt_per_K": {"300 K": [-567, -369, -172, -27], "600 K": [-401, -409, -230, -53], "900 K": [-297, -305, -255, -77]}, "seebeck_coefficient_with_scattering_by_density_of_states_microvolt_per_K": {"300 K": [-563, -365, -170, -25], "600 K": [-489, -418, -229, -51], "900 K": [-363, -352, -257, -73]}, "seebeck_coefficient_by_axis_microvolt_per_K": {"a": {"300 K": [-567, -369, -172, -27], "600 K": [-413, -411, -230, -53], "900 K": [-305, -311, -255, -77]}, "b": {"300 K": [-544, -349, -154, -14], "600 K": [554, 181, -197, -30], "900 K": [416, 403, 68, -43]}, "c": {"300 K": [-567, -369, -172, -27], "600 K": [-444, -414, -230, -53], "900 K": [-324, -324, -256, -77]}}, "conductivity_over_relaxation_time_1e18_per_ohm_m_s": {"300 K": [0.031, 0.31, 3.1, 31], "600 K": [0.12, 0.34, 3.1, 31], "900 K": [0.9, 1.0, 3.3, 31]}, "conductivity_over_relaxation_time_by_axis_1e18_per_ohm_m_s": {"a": {"300 K": [0.045, 0.45, 4.5, 45], "600 K": [0.17, 0.49, 4.5, 45], "900 K": [1.3, 1.5, 4.8, 44]}, "b": {"300 K": [0.00031, 0.0031, 0.029, 0.18], "600 K": [0.01, 0.0057, 0.026, 0.17], "900 K": [0.066, 0.057, 0.037, 0.16]}, "c": {"300 K": [0.049, 0.49, 4.9, 48], "600 K": [0.18, 0.53, 4.9, 48], "900 K": [1.4, 1.6, 5.1, 48]}}, "undoped_seebeck_coefficient_microvolt_per_K": {"300 K": -563, "600 K": -372, "900 K": -295}, "undoped_seebeck_coefficient_with_scattering_by_density_of_states_microvolt_per_K": {"300 K": -757, "600 K": -492, "900 K": -364}, "undoped_seebeck_coefficient_by_axis_microvolt_per_K": {"a": {"300 K": -607, "600 K": -388, "900 K": -304}, "b": {"300 K": 956, "600 K": 567, "900 K": 417}, "c": {"300 K": -710, "600 K": -429, "900 K": -323}}, "undoped_conductivity_over_relaxation_time_1e18_per_ohm_m_s": {"300 K": 0.00032, "600 K": 0.1, "900 K": 0.89}, "undoped_conductivity_over_relaxation_time_by_axis_1e18_per_ohm_m_s": {"a": {"300 K": 0.00045, "600 K": 0.15, "900 K": 1.3}, "b": {"300 K": 5.7e-05, "600 K": 0.012, "900 K": 0.067}, "c": {"300 K": 0.00046, "600 K": 0.15, "900 K": 1.3}}, "undoped_carriers_of_each_sign_per_cm3": {"300 K": 8100000000000000.0, "600 K": 2.8e+18, "900 K": 2.6e+19}, "fermi_level_above_the_conduction_band_bottom_eV": {"300 K": [-0.12, -0.06, 0.02, 0.27], "600 K": [-0.21, -0.15, -0.02, 0.27], "900 K": [-0.18, -0.17, -0.06, 0.26]}, "conductivity_mass_in_electron_masses": {"300 K": [0.9, 0.9, 0.9, 0.91], "600 K": [0.9, 0.9, 0.9, 0.91], "900 K": [0.9, 0.9, 0.9, 0.92]}, "seebeck_mass_in_electron_masses": {"300 K": [1.8, 1.8, 1.6, 0.88], "600 K": [1.4, 1.4, 1.3, 0.89], "900 K": [1.2, 1.2, 1.2, 0.88]}, "highest_power_factor_over_relaxation_time_1e10_W_per_m_K2_s": {"300 K": 9.2, "600 K": 18, "900 K": 27}, "doping_at_that_power_factor_per_cm3": {"300 K": 1e+20, "600 K": 2e+20, "900 K": 3e+20}, "seebeck_coefficient_at_that_power_factor_microvolt_per_K": {"300 K": -165, "600 K": -168, "900 K": -165}, "gap_of_these_bands_eV": 0.49}, "structure": {"cell": {"a": 5.76, "b": 13.321, "c": 5.76}, "sites": [["Ba", "4i", 0, 0.3535, 0], ["Ba", "4j", 0, 0.144, 0.5], ["Rh", "2a", 0, 0, 0], ["Sb", "2c", 0.5, 0, 0.5], ["O", "4i", 0, 0.158, 0], ["O", "4j", 0, 0.3509, 0.5], ["O", "8o", 0.2535, 0, 0.2576]], "relaxed_in": "r²SCAN", "starting_structure": "a guess, made by putting other elements into another crystal's structure, and relaxing or resizing it with learned potentials"}, "ground_state": {"method": "r²SCAN", "program": "dft", "energy_above_hull_meV_per_atom": 0, "magnetic_order": "none"}, "notes_on_the_results": {"notes": ["The undoped crystal's own electrons and holes change the coefficient by 10 μV/K or more up to 10¹⁹ per cm³ at 600 K and up to 10¹⁹ at 900 K, and the second set's often at heavier doping and lower temperature too. Those values hang on the gap, and on giving electrons and holes the same relaxation time. r²SCAN usually makes a gap too narrow. HSE06 gives these bands a gap of 1.84 eV.", "The bands have a gap of 0.49 eV, against a gap of 0.51 eV without spin–orbit coupling.", "Within 0.3 eV of their bottom, the conduction bands have minima at the zone-boundary point k = (0.5, 0.5, 0.5) (one valley). Here k is in the reciprocal axes of the conventional cell. Valleys with a barrier of under 15 meV between them count as one.", "The values without an axis are for grains of all orientations side by side. It can conduct under 5% as well along b as it does at best, so the coefficient there is of little use, and a few carriers of the other sign can set it.", "The remaining notes are on the crystal's structure and ground state.", "In our tests on compounds of Rh, Ir, Pd, Pt or Au with oxygen or a halogen, so narrow a gap in r²SCAN was typically 45 to 65% narrower than HSE06's, which may itself be too wide."]}, "run_times": {"this_property": ["r²SCAN+SOC single point with band energies, 3 runs (14 atoms, 96 k-points): from 19 s (bands at 98 k-points) to 35 s (bands at 75 k-points) on 16 vCPUs, summing to 83 s.", "BoltzTraP2, band interpolation and Boltzmann transport (14 atoms, 4 bands, 175 irreducible k-points): 5 s on 4 vCPUs (AMD EPYC).", "BoltzTraP2, band interpolation and search for valleys (14 atoms, 4 bands, 175 irreducible k-points): 3 s on 4 vCPUs (AMD EPYC).", "Together these used 23 vCPU-minutes."]}}